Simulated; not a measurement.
{"formula": "Ge2P2S6", "space_group": "Pc", "property": "phonon spectrum", "method": {"name": "harmonic phonons by finite displacements in r²SCAN+rVV10", "program": "The DFT code for the forces and phonopy 4.13 for the interpolation, with our own scripts for the force constants and sums", "known_error": "In our tests of r²SCAN on insulators without moments, the highest optical frequency at Γ, without any longitudinal shift, was typically 1.3% from the measured one (91 crystals) and the entropy at 298 K 1.2% (62), with nine in ten within about 6 and 4%, but one soft polar mode was 30% too low."}, "notes": ["The force constants are from frozen waves at 8 distinct wavevectors, on a superlattice that is at least 12 Å across.", "The LO–TO splitting is from Born charges and ε∞ found by perturbation theory with r²SCAN.", "The optical frequencies at Γ are without the shift of the longitudinal modes.", "The sums over the modes are given whether or not the crystal survives to each temperature, and leave out anharmonicity and thermal expansion.", "An instability between the calculated wavevectors could be missed, as could a weak one to a uniform strain.", "The Debye temperature is that of a Debye spectrum with the same mean frequency, and can lie far from the usual one, which rests on the sound waves.", "The dispersion's lines are in the reciprocal axes of the conventional cell, and run from Γ up to the wave that doubles the primitive cell. A point with * is interpolated, which is least sure for the lowest branches, and can make a real mode imaginary. At ζ = 0 the longitudinal modes have their shift for that direction.", "Wavevectors q are in the reciprocal axes of the conventional cell.", "The remaining notes are on the crystal's structure and ground state.", "The gap in r²SCAN+rVV10 is typically 20 to 30% too narrow, by our tests."], "caution": "Some of these results are doubtful; see the notes after them.", "structure": {"cell": {"a": 6.398, "b": 7.442, "c": 11.456, "beta": 123.29}, "sites": [["Ge", "2a", 0, 0.0947, 0], ["Ge", "2a", 0.4294, 0.3554, 0.4645], ["P", "2a", 0.8321, 0.1365, 0.2346], ["P", "2a", 0.8292, 0.3556, 0.3659], ["S", "2a", 0.0524, 0.4567, 0.8591], ["S", "2a", 0.2018, 0.0715, 0.3388], ["S", "2a", 0.4757, 0.4519, 0.276], ["S", "2a", 0.649, 0.0689, 0.7574], ["S", "2a", 0.6759, 0.2262, 0.0384], ["S", "2a", 0.9667, 0.2328, 0.5529]], "relaxed_in": "r²SCAN+rVV10", "starting_structure": "a guess, made by putting other elements into another crystal's structure, and relaxing or resizing it with learned potentials"}, "values": {"has_imaginary_modes": false, "highest_frequency_cm-1": 618, "optical_frequencies_at_gamma_cm-1": [48, 51, 62, 66, 72, 76, 77, 84, 91, 96, 106, 113, 116, 116, 121, 128, 130, 140, 141, 158, 158, 171, 171, 176, 181, 186, 190, 214, 215, 224, 230, 231, 234, 238, 254, 255, 260, 280, 283, 293, 294, 312, 315, 379, 380, 442, 446, 544, 545, 559, 562, 567, 572, 574, 576, 597, 617], "highest_longitudinal_frequency_at_gamma_cm-1": 618, "frequencies_at_zone_boundary_cm-1": {"q = (0, 0, 1/2)": [30, 30, 36, 36, 52, 52, 69, 69, 78, 78, 90, 90, 100, 100, 113, 113, 117, 117, 134, 134, 139, 139, 158, 158, 172, 172, 179, 179, 191, 191, 214, 214, 228, 228, 235, 235, 246, 246, 258, 258, 288, 288, 293, 293, 314, 314, 380, 380, 445, 445, 545, 545, 561, 561, 570, 570, 576, 576, 616, 616], "q = (0, 1/2, 0)": [32, 44, 46, 50, 54, 54, 57, 69, 71, 74, 82, 91, 100, 102, 113, 114, 123, 125, 130, 133, 138, 140, 164, 165, 172, 175, 176, 178, 186, 187, 215, 215, 227, 230, 231, 239, 239, 251, 256, 259, 284, 290, 292, 297, 307, 314, 379, 381, 442, 443, 544, 544, 559, 562, 568, 572, 582, 588, 600, 613], "q = (1/2, 0, 0)": [33, 46, 50, 53, 60, 65, 69, 73, 78, 82, 82, 93, 98, 104, 107, 111, 120, 134, 134, 137, 141, 146, 169, 169, 171, 173, 175, 179, 185, 190, 212, 215, 221, 222, 229, 249, 254, 260, 264, 265, 281, 285, 297, 297, 301, 305, 377, 379, 442, 443, 545, 546, 561, 564, 573, 575, 583, 586, 601, 612], "q = (0, 1/2, 1/2)": [36, 36, 43, 43, 53, 53, 70, 70, 74, 74, 87, 87, 101, 101, 115, 115, 121, 121, 131, 131, 138, 138, 164, 164, 173, 173, 178, 178, 189, 189, 215, 215, 230, 230, 238, 238, 244, 244, 257, 257, 283, 283, 297, 297, 311, 311, 380, 380, 442, 442, 544, 544, 561, 561, 570, 570, 582, 582, 610, 610], "q = (1/2, 1/2, 0)": [37, 43, 45, 52, 59, 68, 70, 74, 81, 83, 88, 92, 99, 100, 103, 110, 126, 130, 132, 133, 145, 146, 164, 168, 171, 173, 177, 179, 186, 190, 214, 217, 218, 219, 229, 249, 254, 262, 262, 263, 282, 289, 291, 299, 300, 303, 378, 379, 439, 442, 546, 546, 562, 562, 574, 575, 589, 591, 597, 615], "q = (1/2, 1/2, 1/2)": [42, 42, 55, 55, 63, 63, 71, 71, 84, 84, 89, 89, 99, 99, 108, 108, 123, 123, 138, 138, 141, 141, 167, 167, 171, 171, 177, 177, 187, 187, 216, 216, 220, 220, 239, 239, 258, 258, 264, 264, 289, 289, 294, 294, 300, 300, 378, 378, 440, 440, 546, 546, 562, 562, 575, 575, 589, 589, 607, 607], "q = (1/2, 0, 1/2)": [45, 45, 55, 55, 67, 67, 71, 71, 80, 80, 87, 87, 100, 100, 108, 108, 127, 127, 136, 136, 142, 142, 169, 169, 173, 173, 175, 175, 187, 187, 217, 217, 220, 220, 240, 240, 257, 257, 263, 263, 290, 290, 294, 294, 302, 302, 378, 378, 442, 442, 545, 545, 564, 564, 571, 571, 588, 588, 606, 606]}, "dispersion_cm-1": {"(ζ, 0, 0)": {"ζ = 0": [0, 0, 0, 48, 51, 63, 66, 72, 76, 77, 84, 91, 99, 106, 113, 116, 118, 126, 128, 130, 140, 141, 158, 158, 171, 176, 178, 181, 186, 191, 215, 217, 224, 230, 232, 234, 253, 254, 259, 260, 280, 283, 293, 296, 312, 315, 379, 381, 442, 446, 545, 545, 559, 562, 571, 574, 576, 587, 600, 617], "ζ = 1/4*": [30, 31, 45, 55, 58, 65, 68, 72, 78, 81, 88, 90, 94, 100, 111, 113, 120, 127, 129, 135, 139, 142, 160, 161, 174, 176, 177, 180, 187, 190, 214, 216, 222, 226, 230, 242, 254, 257, 261, 262, 281, 283, 295, 297, 308, 310, 379, 379, 443, 444, 545, 546, 562, 562, 573, 573, 580, 586, 601, 615], "ζ = 1/2": [33, 46, 50, 53, 60, 65, 69, 73, 78, 82, 82, 93, 98, 104, 107, 111, 120, 134, 134, 137, 141, 146, 169, 169, 171, 173, 175, 179, 185, 190, 212, 215, 221, 222, 229, 249, 254, 260, 264, 265, 281, 285, 297, 297, 301, 305, 377, 379, 442, 443, 545, 546, 561, 564, 573, 575, 583, 586, 601, 612]}, "(0, ζ, 0)": {"ζ = 0": [0, 0, 0, 48, 51, 62, 67, 73, 77, 77, 84, 91, 96, 106, 114, 116, 118, 121, 128, 134, 140, 143, 158, 167, 171, 173, 176, 181, 187, 190, 214, 215, 224, 231, 231, 234, 238, 254, 255, 262, 280, 291, 294, 297, 312, 316, 379, 380, 443, 445, 543, 545, 559, 562, 567, 572, 574, 588, 597, 618], "ζ = 1/4*": [21, 26, 34, 49, 51, 60, 63, 71, 73, 77, 82, 92, 97, 105, 113, 115, 120, 123, 129, 133, 139, 141, 162, 166, 172, 174, 175, 180, 187, 189, 215, 215, 226, 230, 231, 235, 239, 253, 255, 261, 282, 291, 293, 297, 310, 315, 379, 381, 442, 444, 544, 545, 559, 562, 568, 572, 578, 588, 599, 616], "ζ = 1/2": [32, 44, 46, 50, 54, 54, 57, 69, 71, 74, 82, 91, 100, 102, 113, 114, 123, 125, 130, 133, 138, 140, 164, 165, 172, 175, 176, 178, 186, 187, 215, 215, 227, 230, 231, 239, 239, 251, 256, 259, 284, 290, 292, 297, 307, 314, 379, 381, 442, 443, 544, 544, 559, 562, 568, 572, 582, 588, 600, 613]}, "(0, 0, ζ)": {"ζ = 0": [0, 0, 0, 49, 51, 65, 66, 72, 76, 77, 90, 91, 96, 106, 113, 116, 118, 122, 130, 130, 140, 141, 158, 159, 171, 174, 178, 181, 186, 192, 214, 215, 226, 230, 234, 236, 240, 254, 255, 260, 283, 290, 293, 294, 313, 315, 379, 381, 442, 447, 545, 545, 559, 562, 568, 571, 574, 576, 615, 617], "ζ = 1/4*": [15, 20, 29, 45, 48, 61, 65, 72, 77, 81, 88, 90, 97, 104, 111, 116, 117, 120, 132, 132, 140, 140, 158, 159, 171, 174, 178, 180, 188, 192, 214, 215, 227, 230, 234, 236, 242, 252, 256, 260, 284, 289, 293, 294, 313, 315, 379, 380, 443, 447, 545, 545, 559, 562, 569, 571, 575, 576, 615, 617], "ζ = 1/2": [30, 30, 36, 36, 52, 52, 69, 69, 78, 78, 90, 90, 100, 100, 113, 113, 117, 117, 134, 134, 139, 139, 158, 158, 172, 172, 179, 179, 191, 191, 214, 214, 228, 228, 235, 235, 246, 246, 258, 258, 288, 288, 293, 293, 314, 314, 380, 380, 445, 445, 545, 545, 561, 561, 570, 570, 576, 576, 616, 616]}}, "density_of_states": {"bin_width_cm-1": 40, "percent_of_modes": [2, 13, 12, 10, 13, 9, 8, 10, 0, 3, 0, 3, 0, 4, 10, 3]}, "mean_frequency_cm-1": 249, "mean_frequency_by_element_cm-1": {"Ge": 122, "P": 407, "S": 238}, "debye_temperature_of_the_mean_frequency_K": 477, "widest_gap_cm-1": 94, "branch_groups": [{"branches": 22, "range_cm-1": [0, 146], "kinetic_energy_percent": {"S": 54, "Ge": 39}}, {"branches": 8, "range_cm-1": [157, 194], "kinetic_energy_percent": {"S": 63, "Ge": 22, "P": 15}}, {"branches": 10, "range_cm-1": [212, 266], "kinetic_energy_percent": {"S": 79, "P": 13}}, {"branches": 6, "range_cm-1": [280, 316], "kinetic_energy_percent": {"S": 78, "Ge": 11, "P": 10}}, {"branches": 2, "range_cm-1": [377, 381], "kinetic_energy_percent": {"S": 79, "P": 20}}, {"branches": 2, "range_cm-1": [439, 449], "kinetic_energy_percent": {"S": 78, "P": 22}}, {"branches": 2, "range_cm-1": [543, 546], "kinetic_energy_percent": {"P": 72, "S": 28}}, {"branches": 8, "range_cm-1": [559, 618], "kinetic_energy_percent": {"P": 63, "S": 37}}], "zero_point_energy_meV_per_atom": 46.3, "vibrational_free_energy_meV_per_atom": {"50 K": 46, "100 K": 42, "200 K": 26, "298 K": 0, "600 K": -118, "1000 K": -333}, "vibrational_entropy_J_per_K_mol_atoms": {"50 K": 3.7, "100 K": 10.1, "200 K": 21.0, "298 K": 29.1, "600 K": 45.1, "1000 K": 57.5}, "isochoric_heat_capacity_J_per_K_mol_atoms": {"50 K": 6.2, "100 K": 12.5, "200 K": 18.7, "298 K": 21.4, "600 K": 23.9, "1000 K": 24.6}, "isochoric_specific_heat_at_298_K_J_per_g_K": 0.537, "mean_on_site_force_constant_N_per_m": {"Ge": 88, "P": 373, "S": 148}, "rms_displacement_along_one_axis_at_298_K_Å": {"Ge": 0.14, "P": 0.114, "S": 0.138}, "rms_displacement_along_one_axis_at_0_K_Å": {"Ge": 0.052, "P": 0.049, "S": 0.059}, "rms_displacement_by_axis_at_298_K_Å": {"Ge": {"a": 0.136, "b": 0.145, "c": 0.134}, "P": {"a": 0.109, "b": 0.115, "c": 0.104}, "S": {"a": 0.133, "b": 0.138, "c": 0.133}}}, "ground_state": {"method": "r²SCAN+rVV10", "program": "dft", "energy_above_hull_meV_per_atom": 19, "magnetic_order": "none"}, "notes_on_the_results": {"notes": ["The zone's boundary is listed only where a wave doubles the cell. The softest mode there has 49% of its kinetic energy on S, 37% on Ge and 14% on P.", "The displacements are rough, since they rest on long waves that slide layers, chains or molecules past one another."]}, "run_times": {"this_property": ["r²SCAN+rVV10 single point, 271 runs: from 9 s (20 atoms, 64 k-points) to 84 s (40 atoms, 32 k-points) on 16 vCPUs, summing to 1.9 h.", "r²SCAN DFPT permittivity and Born charges with their ground state (20 atoms, 36 k-points, further k-points of its own for the field's response): 48 s on 16 vCPUs (Intel Xeon).", "phonopy, phonon spectrum and thermal properties from given force constants (20 atoms): 4 s on 4 vCPUs (AMD EPYC).", "phonopy, phonon density of states from given force constants (20 atoms): 2 s on 4 vCPUs (AMD EPYC).", "phonopy, phonon dispersion from given force constants (20 atoms): 1 s on 4 vCPUs (AMD EPYC).", "Together these used 31 vCPU-hours."]}}